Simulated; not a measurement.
{"property": "ideal tensile strength", "host": "BN", "host_structure": "layered hexagonal", "load": "tension along [0 0 0 1]", "series": ["Ideal strengths of layered hexagonal BN", "The ideal strength of layered hexagonal crystals in tension along [0 0 0 1]"], "definition": "The crystal is stretched along [0 0 0 1], which is z, with its atoms and the other five stresses relaxed. The x axis is along [2 -1 -1 0]. The ideal strength is the first peak of the true stress against the engineering strain, along a path that keeps the cell's periodicity and the symmetry that the load leaves. It is an upper bound for a crystal with no defects, and real ones usually fail far below it.", "method": "r²SCAN+rVV10, rev-vdW-DF2 and optB88-vdW each relaxed the crystal and followed its own path, in VASP 6.6.1 (a patched build), in a cell of 4 atoms with 4,000 k-points and Gaussian smearing of 0.1 eV. All values are from plane waves to 600 eV and the PAW datasets B_GW and N_GW_new. Stresses were corrected for the basis's Pulay stress. An optimiser of ours relaxed whatever the load's symmetry leaves free, until what was left should change the stress by about 1% or 0.02 GPa, though a point, even the peak, can be some 6% high where the crystal is about to give way. The highest point was then nudged, within that symmetry, and relaxed again more tightly. A fall of under 2% or 0.03 GPa isn't counted as a peak. The peak is the highest calculated point, so its strain can be off by half a step, and its stress can be about 2% low. The runs had no spin. r²SCAN+rVV10's path was tested near its highest stress, and further back if it was unstable there. The test took the phonons by finite displacements (Phonopy), at the 8 wavevectors of a supercell of 32 atoms with 72 k-points, and long waves in every direction from the elastic constants under that stress. It misses instabilities at other wavevectors, and any that has healed by that strain. Wavevectors are in the conventional cell's reciprocal vectors. Gaps are those on the k-mesh. There is no spin–orbit coupling, zero-point motion or temperature.", "known_errors": "On the cases calculated so far, the main method missed its check against published measurements, most of them taken from abstracts or at second hand: the limit in tension should be at least the strength of the best whiskers, nanowires and sheets, and was 2.4 times that at the median of 31 axes. But it was over 10% below in 5, mostly fcc metals along [1 1 0], whose measurements are themselves doubtful. Over all, the order was right in 84% of the pairs whose measurements differ by over 30%. In a sample of cases, a finer k-mesh with less smearing moved most peaks by under 1%, but several metals' by up to 7%. Where a curve pauses, the mesh can also decide whether that pause counts as the first peak, and so change the value severalfold. Single points in a second code, our DFT code, on the same structures gave most peak stresses within 2%, and all over 1 GPa within 6%. ", "peak_stress_GPa": {"r2SCAN+rVV10": 2.2, "rev-vdW-DF2": 2.07, "optB88-vdW": 2.26}, "agreement": "The methods span 0.19 GPa, or 9% of their mean size.", "strain_at_the_peak_percent": {"r2SCAN+rVV10": 15.0, "rev-vdW-DF2": 17.5, "optB88-vdW": 17.5}, "how_the_path_ends": {"r2SCAN+rVV10, rev-vdW-DF2 and optB88-vdW": "The stress passes through a smooth peak."}, "earlier_instability": "In r²SCAN+rVV10 no tested phonon or long wave is clearly unstable at a strain of 12.5%, where the stress is 98% of its highest.", "peak_stress_over_modulus_under_this_load_r2SCAN+rVV10": 0.059, "unstrained_crystal": {"space_group": "P6_3/mmc (194)", "conventional_cell_to_which_the_indices_refer": {"r2SCAN+rVV10": {"a_ang": 2.499, "c_ang": 6.526, "gamma": 120.0}, "rev-vdW-DF2": {"a_ang": 2.511, "c_ang": 6.542, "gamma": 120.0}, "optB88-vdW": {"a_ang": 2.511, "c_ang": 6.591, "gamma": 120.0}}, "modulus_under_this_load_from_the_elastic_constants_r2SCAN+rVV10_GPa": 37, "the_same_from_a_parabola_through_the_path's_first_three_points_r2SCAN+rVV10_GPa": 37, "structure_r2SCAN+rVV10": {"cell_ang": [[2.499, 0.0, 0.0], [-1.25, 2.164, 0.0], [0.0, 0.0, 6.526]], "atoms_ang": ["B 0.000 1.443 1.632", "B 1.250 0.721 4.895", "N 0.000 1.443 4.895", "N 1.250 0.721 1.632"]}}, "path_r2SCAN+rVV10": {"columns": ["strain_percent", "stress_GPa", "energy_meV_per_atom", "volume_change_percent", "strain_along_x_percent", "strain_along_y_percent", "the_B–N_bond_that_stretches_most_ang", "space_between_layers_ang", "gap_eV"], "rows": ["0.0 | 0.0 | 0.0 | 0.0 | 0.0 | 0.0 | 1.443 | 3.263 | 4.77", "1.0 | 0.35 | 0.1 | 1.0 | 0.0 | 0.0 | 1.443 | 3.296 | 4.79", "2.5 | 0.8 | 0.6 | 2.5 | 0.0 | 0.0 | 1.443 | 3.345 | 4.82", "5.0 | 1.37 | 2.1 | 5.0 | 0.0 | 0.0 | 1.443 | 3.426 | 4.87", "7.5 | 1.76 | 4.3 | 7.5 | 0.0 | 0.0 | 1.443 | 3.508 | 4.9", "10.0 | 2.01 | 6.9 | 10.0 | 0.0 | 0.0 | 1.443 | 3.589 | 4.94", "12.5 | 2.15 | 9.8 | 12.5 | 0.0 | 0.0 | 1.443 | 3.671 | 4.87", "15.0 | 2.2 | 12.8 | 15.0 | 0.0 | 0.0 | 1.443 | 3.752 | 4.77", "17.5 | 2.19 | 15.8 | 17.5 | 0.0 | 0.0 | 1.443 | 3.834 | 4.69", "20.0 | 2.13 | 18.8 | 20.0 | 0.0 | 0.0 | 1.443 | 3.916 | 4.61"]}, "tests_of_stability_r2SCAN+rVV10": {"columns": ["strain_percent", "lowest_phonon", "stiffness_of_the_softest_long_wave_GPa"], "rows": ["12.5 | 0.62 THz at q = (0, 0, 0.5) | -0.1"]}, "path_rev-vdW-DF2_strain_percent_and_stress_GPa": "0.0 0.0; 1.0 0.32; 2.5 0.73; 5.0 1.26; 7.5 1.63; 10.0 1.87; 12.5 2.0; 15.0 2.06; 17.5 2.07; 20.0 2.04; 22.5 1.98", "path_optB88-vdW_strain_percent_and_stress_GPa": "0.0 0.01; 1.0 0.35; 2.5 0.78; 5.0 1.34; 7.5 1.75; 10.0 2.01; 12.5 2.16; 13.8 2.21; 15.0 2.24; 17.5 2.26; 20.0 2.24; 22.5 2.19", "at_the_highest_stress_r2SCAN+rVV10": {"space_group": "P6_3/mmc (194)", "stresses_xx_yy_zz_yz_xz_xy_GPa_tension_positive": [0.01, 0.01, 2.2, 0.0, 0.0, 0.0], "bonds_in_the_cell_with_their_lengths_unstrained_and_here_ang": ["6 B–N: 1.44 to 1.44"], "structure": {"cell_ang": [[2.499, 0.0, 0.0], [-1.249, 2.164, 0.0], [0.0, 0.0, 7.505]], "atoms_ang": ["B 0.000 1.443 1.876", "B 1.249 0.721 5.629", "N 0.000 1.443 5.629", "N 1.249 0.721 1.876"]}}, "run_times": ["r²SCAN+rVV10 relaxation of the crystal, in VASP (4 atoms): 187 s on 16 vCPUs (AMD EPYC).", "r²SCAN+rVV10 relaxations along the path, in VASP (4 atoms): 446 s on 16 vCPUs (AMD EPYC).", "r²SCAN+rVV10 phonons and stiffness of the unstrained crystal, in VASP (32 atoms): 590 s on 32 vCPUs (AMD EPYC).", "r²SCAN+rVV10 phonons and stiffness of the strained crystal, in VASP (32 atoms): 808 s on 32 vCPUs (AMD EPYC).", "rev-vdW-DF2 relaxation of the crystal, in VASP (4 atoms): 55 s on 16 vCPUs (Intel Xeon).", "rev-vdW-DF2 relaxations along the path, in VASP (4 atoms): 215 s on 16 vCPUs (AMD EPYC).", "optB88-vdW relaxation of the crystal, in VASP (4 atoms): 56 s on 16 vCPUs (AMD EPYC).", "optB88-vdW relaxations along the path, in VASP (4 atoms): 206 s on 16 vCPUs (Intel Xeon)."]}